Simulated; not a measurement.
{"series": "Adsorption of the hydrogen halides on Ge(100)-(2×1), with one OH and one H on each dimer, and every OH on the same side of the row, beyond DFT", "what_changes": "the halogen", "about": "These values are gathered from the members' own records, and the series may have further members that aren't given here. A pair of members is compared in the methods that have both. The methods disagree on it if two put it in opposite orders, each by more than any stated margin, and it's otherwise too close to tell if one is within that margin. Signs are counted likewise. A percentage is null where the mean size is within the margin. Agreement between methods doesn't show that they're right.", "quantities": [{"quantity": "adsorption energy, in eV", "methods_and_checks": ["Plane-wave PAW DFT, with one adsorbate in a periodic slab's cell. A learned potential proposed the poses, r²SCAN+rVV10 relaxed the best, and the other functionals took its lowest structure, which they relaxed again on metals and left as it was elsewhere, so another form may be lower in them. Each value is for the lowest structure found in which the adsorbate stays whole, counted from the clean slab and the free adsorbate, and is negative for binding. A member that reacted in every start, or in effect in its lowest structure, is missing. Reactions weren't searched for and no barrier was calculated, so a member with no remark on a lower product may be only metastable too. Members can also differ in their cell, as each one's coverage shows, and unlike surfaces in their slab's thickness and in how fully they're ended. The methods beyond DFT are single points on r²SCAN+rVV10's structures. The RPA takes the whole slab and PBEsol's orbitals, and rSE adds renormalised single excitations. A CCSD(T)-corrected value is RPA+rSE's on the slab, or failing that r²SCAN+rVV10's, plus CCSD(T)'s difference from it on a capped cluster."], "members": [{"member": "HF", "note": "0.8 per nm²; hydrogen-bonded; in r²SCAN+rVV10 its class is unchecked against measurements; in RPA+rSE its class is unchecked against measurements", "RPA+rSE": -0.76, "RPA": -0.63, "r²SCAN+rVV10": -0.81, "rev-vdW-DF2": -0.76, "RPBE-D3": -0.66, "HSE06-D3": -0.75, "ωB97M-V": -0.74}, {"member": "HCl", "note": "0.8 per nm²; hydrogen-bonded; the search also met a lower product of a reaction, at -1.23 eV in r²SCAN+rVV10; in r²SCAN+rVV10 its class is unchecked against measurements; in RPA+rSE its class is unchecked against measurements", "RPA+rSE": -0.37, "RPA": -0.23, "r²SCAN+rVV10": -0.41, "rev-vdW-DF2": -0.39, "RPBE-D3": -0.32, "HSE06-D3": -0.39, "ωB97M-V": -0.35}], "agreement": {"margin": 0.05, "all methods": {"on_each_member's_sign": {"agree": 2, "disagree": 0}, "on_each_pair's_order": {"agree": 1, "disagree": 0}}, "RPA against RPA+rSE": {"on_each_member's_sign": {"agree": 2, "disagree": 0}, "on_each_pair's_order": {"agree": 1, "disagree": 0}, "mean_difference": 0.135, "mean_absolute_difference_as_percent_of_the_mean_size": 23.9, "mean_absolute_difference_in_changes_between_members_as_percent_of_their_mean_size": 2.6}, "r²SCAN+rVV10 against RPA+rSE": {"on_each_member's_sign": {"agree": 2, "disagree": 0}, "on_each_pair's_order": {"agree": 1, "disagree": 0}, "mean_difference": -0.045, "mean_absolute_difference_as_percent_of_the_mean_size": 8.0, "mean_absolute_difference_in_changes_between_members_as_percent_of_their_mean_size": 2.6}, "rev-vdW-DF2 against RPA+rSE": {"on_each_member's_sign": {"agree": 2, "disagree": 0}, "on_each_pair's_order": {"agree": 1, "disagree": 0}, "mean_difference": -0.01, "mean_absolute_difference_as_percent_of_the_mean_size": 1.8, "mean_absolute_difference_in_changes_between_members_as_percent_of_their_mean_size": 5.1}, "RPBE-D3 against RPA+rSE": {"on_each_member's_sign": {"agree": 2, "disagree": 0}, "on_each_pair's_order": {"agree": 1, "disagree": 0}, "mean_difference": 0.075, "mean_absolute_difference_as_percent_of_the_mean_size": 13.3, "mean_absolute_difference_in_changes_between_members_as_percent_of_their_mean_size": 12.8}, "HSE06-D3 against RPA+rSE": {"on_each_member's_sign": {"agree": 2, "disagree": 0}, "on_each_pair's_order": {"agree": 1, "disagree": 0}, "mean_difference": -0.005, "mean_absolute_difference_as_percent_of_the_mean_size": 2.7, "mean_absolute_difference_in_changes_between_members_as_percent_of_their_mean_size": 7.7}, "ωB97M-V against RPA+rSE": {"on_each_member's_sign": {"agree": 2, "disagree": 0}, "on_each_pair's_order": {"agree": 1, "disagree": 0}, "mean_difference": 0.02, "mean_absolute_difference_as_percent_of_the_mean_size": 3.5, "mean_absolute_difference_in_changes_between_members_as_percent_of_their_mean_size": 0.0}}}]}